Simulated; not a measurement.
{"formula": "ScSiSe3", "space_group": "R-3", "property": "pair of antisites", "of": {"defect": "Sc and Si on each other's sites", "ends_as": "another defect, in which an exchanged atom lies far from the site that it was given", "charge": 0}, "method": {"name": "r²SCAN+rVV10 supercell, relaxed in a fixed cell", "program": "dft", "known_error": "It wasn't checked against measurement; in our tests larger cells changed it by up to 0.52 eV, and may change it by more where the two atoms aren't neighbours or leave their sites."}, "notes": ["Two nearby atoms of unlike elements, from among Sc and Si, were exchanged in a supercell of 70 atoms that repeats every 11.9 Å, and all atoms were relaxed in the fixed cell.", "Only the neutral defect was calculated, though in a crystal with a gap a charged one may cost less.", "The remaining notes are on the crystal's structure and ground state.", "The gap in r²SCAN+rVV10 is typically 20 to 30% too narrow, by our tests."], "structure": {"cell": {"a": 6.492, "c": 19.977}, "sites": [["Sc", "6c", 0, 0, 0.1664], ["Si", "6c", 0, 0, 0.4437], ["Se", "18f", -0.0004, 0.34, 0.5857]], "relaxed_in": "r²SCAN+rVV10", "starting_structure": "a guess, made by putting other elements into another crystal's structure, and relaxing or resizing it with learned potentials"}, "values": {"energy_to_exchange_two_nearby_atoms_eV": 2.5}, "ground_state": {"method": "r²SCAN+rVV10", "program": "dft", "energy_above_hull_meV_per_atom": 0, "magnetic_order": "none"}, "notes_on_the_results": {"notes": ["The pair is Sc–Si (3.91 Å), whose exchange takes 2.50 eV.", "The exchanged Sc ends 1.5 Å from the site that it was given, so the energy is that of what the swap turns into, and not of a plain pair of antisites. The distances that shorten by 0.4 Å or more, to under 3.6 Å, are 3 Sc–Se from 4.38 to 3.10 Å and 3 Se–Si from 3.60 to 3.07 Å. In all, 1 Sc and 1 Si move by 1.0 to 1.5 Å.", "The crystal's gap in r²SCAN+rVV10 is 1.46 eV, and the swap leaves 2.0 electrons in it, about 0.8 eV above the valence band.", "A learned potential (PET-OMat) gave DFT its first guess, and found no other low minimum by pushing the atoms around this pair, leaving aside any in which it goes back."]}, "run_times": {"this_property": ["The learned potential PET-OMat, relaxations of a supercell with an antisite pair (70 atoms, 1 defect position): 36 s on 16 vCPUs (Intel Xeon).", "r²SCAN+rVV10 relaxation in a fixed cell, 2 runs (70 atoms, 4 k-points): 50 s (5 steps) and 91 s (11 steps) on 16 vCPUs.", "r²SCAN+rVV10 single point, 3 runs (70 atoms): from 48 s (4 k-points, spin-polarised) to 2.2 min (3×3×3 k-mesh) on 16 vCPUs (AMD EPYC), summing to 3.9 min.", "r²SCAN+rVV10 single point, 2 runs (10 atoms): 8 s (28 k-points) and 15 s (189 k-points) on 4 vCPUs (AMD EPYC).", "Together these used 1.8 vCPU-hours.", "Its runs, timed or not, include those on the perfect crystal."]}}